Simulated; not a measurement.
{"formula": "Sc5Ni2Al4", "space_group": "Pbam", "property": "plasma frequency and Fermi velocity", "method": {"name": "r²SCAN", "program": "The DFT code and BoltzTraP2 26.3.1", "known_error": "In our tests on 28 metals, its plasma frequencies missed the measured ones by 13% in the median and were mostly too high, most of all in the magnets Fe and FeSn, at 1.7 and 2.6 times the measured."}, "notes": ["BoltzTraP2 interpolated the bands from 686 irreducible k-points. The sums over the Fermi surface are at 300 K, without spin–orbit coupling. The plasma frequency is Drude's, unscreened. All electrons are taken to have one mean free path λ, which isn't calculated. Correlations that make electrons heavier are left out."], "structure": {"cell": {"a": 7.29, "b": 16.55, "c": 3.241}, "sites": [["Sc", "2a", 0, 0, 0], ["Sc", "4g", 0.1209, 0.4182, 0], ["Sc", "4g", 0.2445, 0.2212, 0], ["Ni", "4h", 0.0276, 0.3057, 0.5], ["Al", "4h", 0.0718, 0.8481, 0.5], ["Al", "4h", 0.208, 0.5724, 0.5]], "relaxed_in": "r²SCAN", "starting_structure": "a guess, made by putting other elements into a known structure and scaling its cell"}, "values": {"plasma_frequency_eV": 3.09, "rms_fermi_velocity_1e5_m_per_s": 3.28, "resistivity_times_mean_free_path_1e-16_ohm_m2": 19.1, "lowest_plasma_frequency_eV": 1.61, "highest_plasma_frequency_eV": 4.37, "resistivity_times_mean_free_path_along_best_axis_1e-16_ohm_m2": 11.5, "resistivity_times_mean_free_path_along_worst_axis_1e-16_ohm_m2": 46.8}, "ground_state": {"method": "r²SCAN", "program": "dft", "energy_above_hull_meV_per_atom": 0, "magnetic_order": "none"}, "notes_on_the_results": {"notes": ["The plasma frequency is 4.37 eV along c, 2.63 along a and 1.61 along b, with a root mean square of 3.09. On their own k-mesh, these sums have 0.60 states per eV and atom at the Fermi level.", "The resistivity times λ is 11.5 × 10⁻¹⁶ Ω m² along c, 20.7 along a and 46.8 along b, with a harmonic mean of 19.1."]}, "run_times": {"this_property": ["r²SCAN single point with band energies, 7 runs (22 atoms, 120 k-points): from 21 s (bands at 51 k-points) to 2.1 min (bands at 320 k-points) on 16 vCPUs, summing to 5.9 min.", "BoltzTraP2, band interpolation and Boltzmann transport, 4 runs (22 atoms, 14 bands): from 3 s (112 irreducible k-points) to 9 s (686 irreducible k-points) on 4 vCPUs (AMD EPYC), summing to 22 s.", "Together these used 96 vCPU-minutes."]}}